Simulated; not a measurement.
{"what": "the Ga 2p XPS line, atom by atom", "series": ["the Ga 2p line in this stack, by the atom's bonds and depth, with typical atoms of the commonest and the most unlike bondings", "the core lines of amorphous Al₂O₃ on amorphous InGaZnO₄ and of stacks made from the same glass, by the channel's share of In among In and Ga"], "stack": "amorphous Al₂O₃ on amorphous In₃GaZn₂O₈", "model": "The clean cell has 270 atoms and is 11.0 × 11.0 Å in the plane. It repeats 15 Å of amorphous In₃GaZn₂O₈ and 12 Å of amorphous Al₂O₃, with no vacuum. The periodic stack has 15 Å of amorphous In₃GaZn₂O₈ and 12 Å of amorphous Al₂O₃, with two abrupt interfaces and no hydrogen. Both glasses were melted and quenched together, with walls to keep their cations from mixing, on the learned potential NEP89, and then annealed on the learned potential PET-MAD, while a restraint kept the layers from polarising along the normal. This one was chosen from 8 that r²SCAN relaxed, by their energies, gaps, built-in fields and odd coordinations. It was quenched as InGaZnO₄, and In then replaced half of the Ga, evenly in depth and on the sites with more neighbours. r²SCAN aged it by keeping whichever of 882 local disturbances lowered it, and relaxed its atoms and its period at a fixed area. The glass rearranged on that replacement, with atoms moving by up to 2.1 Å, so a site may have other neighbours than in the InGaZnO₄ stack. It is one model of many possible local structures.", "method": "XPS binding energies by ΔSCF in VASP 6.6.1, with plane waves to 420 eV and PAW potentials, in the screened hybrid HSE06, the meta-GGA r²SCAN and the GGA PBEsol, each self-consistent. A binding energy is the total energy with one core electron taken from one atom, less the ground state's, with the atoms held. The valence electrons relax about the hole. The hole is spherical and has no spin, and the other core electrons are frozen, so there are no multiplets, spin–orbit splittings, satellites or widths. The structures were relaxed beforehand in our DFT code's HSE06. The runs have the one k-point (¼, ¼, ¼). The electron leaves the cell, and the hole's periodic images are removed by this study's own solution of Komsa and Pasquarello's model, with the layers' calculated optical permittivities. That leaves a lone hole at its nearest interface, with the thick layer on each side going on for ever, and with any layer of under 8.5 Å between them as it is. No layer has free carriers. The PAW files are Al_GW, Ga_d, In_d, O and Zn. VASP's warning from BRMIX comes once, as a charged cell's run starts from neutral atoms' densities, and is harmless there. Where mixing didn't settle, a run went on by direct minimisation, and any error from FEXCP is that first try's.", "known_errors": "Against measurements, this study's HSE06 values (r²SCAN's at metals) were off on average by 0.32 eV (28.4%) in 55 shifts of atoms at interfaces or defects (with the right sign in 50 of the 51 of 0.3 eV or more), 0.33 eV (12.1%) in 16 shifts between layers (with the right sign in 16 of the 16 of 0.3 eV or more) and 0.42 eV (42% of a typical shift of 1 eV) in 38 lines counted from another element's or from a metal's Fermi level. Our marks are 25% with nine right signs in ten for each of the first two groups, and 0.5 eV for the third. By those, the first misses. Without GeO₂'s values, whose miss led us to change Ge's PAW file, the first group was 0.29 eV (26.6%) off, and the first misses. 49 more measured values have no calculated one. A measured peak's assignment to a bonding is itself often inferred, and some were measured on another shell, as Ga's and Ge's 3d. Of the shifts in the first two groups, Ga's 6 were 0.39 eV (55%) off, too small. As a test of the frozen core, HSE06's shifts between gas molecules were set against all-electron ΔSCF in PySCF: Ga 2p was, on average over 2 shifts, 0.08 eV (5%) too large. In r²SCAN, a cell of twice the area moved six shifts in three clean stacks by up to 0.04 eV (4% of a shift of 1 eV), and a 4 × 4 mesh of k-points by up to 0.01. A shift between two layers includes this model's interface dipole. Its error can only be judged from the band offsets, which have the functional's own error too.", "conventions": "A shift is positive where the binding energy is higher, and counts from a layer's mean line in the clean stack: Ga 2p from that of the amorphous In₃GaZn₂O₈. A mean line is that of the layer's regular inner atoms, with their mean initial state and the mean screening of up to three of them. A shift's initial-state part is that of the core's Kohn–Sham level in the ground state, and its final-state part is the rest, which comes from how the hole is screened. Where both layers have an element, each atom's shift counts from the layer in which it lies. No shift between the two layers is given, since this model's interface dipole is probably far from a real stack's. Each binding energy is calculated as a difference from the same line in a gas. A shift uses no measured value. The valence edge of amorphous In₃GaZn₂O₈ is its bulk's, at the layer's middle in the clean stack, in each functional's own bands, and a crystal's includes spin–orbit coupling. Its distance from this cell's last filled level is our DFT code's, with r²SCAN's for PBEsol. A measurement from the Fermi level is higher by that level's height over the edge. An IAO charge is an atom's charge in our DFT code's intrinsic atomic orbitals, in HSE06, without the hole. Atoms keep their numbers in the clean stack. A depth counts from the plane that divides two layers, which an interface's own atoms can lie on either side of. Interface 1 is amorphous In₃GaZn₂O₈ under amorphous Al₂O₃. Interface 2 is amorphous In₃GaZn₂O₈ over amorphous Al₂O₃.", "mean_lines": [{"line": "Ga 2p", "layer": "amorphous In₃GaZn₂O₈", "inner_atoms": 6, "of_which_a_hole_counts_in_the_mean": 3, "shift_eV": "the zero", "Ga 2p binding energy from the valence edge of amorphous In₃GaZn₂O₈, less that of gaseous GaCl₃ from the vacuum, eV": {"HSE06": -10.93, "r²SCAN": -10.17, "PBEsol": -9.94}, "standard_deviation_of_their_initial_state_shifts_in_PBEsol_eV": 0.24, "slope_of_the_layer's_initial_state_shifts_along_z_in_PBEsol_eV_per_nm": 0.07, "part of the line that is screening by the other layers, in the continuum model, eV": 0.04}], "atoms_with_a_hole": [{"atom": "Ga1", "place": "6.4 Å into the amorphous In₃GaZn₂O₈ from interface 1", "bonds_angstrom": {"O68": 1.815, "O81": 1.852, "O72": 1.867, "O248": 1.942}, "iao_charge": 0.99, "Ga 2p shift, eV": {"HSE06": 0.15, "r²SCAN": 0.15, "PBEsol": 0.13}, "parts_of_PBEsol's_shift_eV": {"initial_state": 0.16, "final_state": -0.03}}, {"atom": "Ga2", "place": "4.3 Å into the amorphous In₃GaZn₂O₈ from interface 1", "bonds_angstrom": {"O90": 1.809, "O241": 1.859, "O72": 1.89, "O102": 1.902}, "iao_charge": 1.05, "Ga 2p shift, eV": {"HSE06": 0.21, "r²SCAN": 0.19, "PBEsol": 0.18}, "parts_of_PBEsol's_shift_eV": {"initial_state": 0.17, "final_state": 0.01}}, {"atom": "Ga18", "place": "3.1 Å into the amorphous In₃GaZn₂O₈ from interface 1", "bonds_angstrom": {"O246": 1.839, "O253": 1.856, "O85": 1.895, "O78": 1.912}, "iao_charge": 1.06, "Ga 2p shift, eV": {"HSE06": -0.5, "r²SCAN": -0.47, "PBEsol": -0.43}, "parts_of_PBEsol's_shift_eV": {"initial_state": -0.46, "final_state": 0.03}}, {"atom": "Ga11", "place": "0.4 Å into the amorphous In₃GaZn₂O₈ from interface 1", "bonds_angstrom": {"O193": 1.813, "O216": 1.858, "O106": 1.862, "O101": 1.9}, "iao_charge": 1.11, "Ga 2p shift, eV": {"HSE06": -0.07, "r²SCAN": -0.04, "PBEsol": -0.02}, "parts_of_PBEsol's_shift_eV": {"initial_state": -0.2, "final_state": 0.18}}, {"atom": "Ga5", "place": "1.0 Å into the amorphous In₃GaZn₂O₈ from interface 2", "bonds_angstrom": {"O257": 1.909, "O121": 1.916, "O135": 1.943, "O89": 1.966, "O96": 2.125}, "iao_charge": 1.07, "Ga 2p shift, eV": {"HSE06": 0.39, "r²SCAN": 0.37, "PBEsol": 0.35}, "parts_of_PBEsol's_shift_eV": {"initial_state": 0.24, "final_state": 0.11}}, {"atom": "Ga20", "place": "4.1 Å into the amorphous In₃GaZn₂O₈ from interface 2", "bonds_angstrom": {"O76": 1.879, "O87": 1.909, "O265": 1.923, "O67": 1.975, "O63": 2.059}, "iao_charge": 1.01, "Ga 2p shift, eV": {"HSE06": -0.1, "r²SCAN": -0.11, "PBEsol": -0.1}, "parts_of_PBEsol's_shift_eV": {"initial_state": -0.12, "final_state": 0.02}}], "agreement_of_the_functionals_on_those_shifts": {"margin": 0.1, "all methods": {"on_each_atom's_sign": {"agree": 4, "disagree": 0, "too_close_to_tell": 2}, "on_each_pair's_order": {"agree": 13, "disagree": 0, "too_close_to_tell": 2}}, "r²SCAN against HSE06": {"on_each_atom's_sign": {"agree": 4, "disagree": 0, "too_close_to_tell": 2}, "on_each_pair's_order": {"agree": 13, "disagree": 0, "too_close_to_tell": 2}, "mean_difference": 0.00167, "mean_absolute_difference_as_percent_of_the_mean_size": 7.7, "mean_absolute_difference_in_changes_between_atoms_as_percent_of_their_mean_size": 7.3}, "PBEsol against HSE06": {"on_each_atom's_sign": {"agree": 4, "disagree": 0, "too_close_to_tell": 2}, "on_each_pair's_order": {"agree": 13, "disagree": 0, "too_close_to_tell": 2}, "mean_difference": 0.005, "mean_absolute_difference_as_percent_of_the_mean_size": 14.8, "mean_absolute_difference_in_changes_between_atoms_as_percent_of_their_mean_size": 14.5}}, "PBEsol's initial-state shifts of all the Ga atoms, with no hole": [{"layer": "amorphous In₃GaZn₂O₈", "bonded_to": "four O", "atoms": 8, "mean_eV": -0.06, "range_eV": [-0.6, 0.24]}, {"layer": "amorphous In₃GaZn₂O₈", "bonded_to": "five O", "atoms": 2, "mean_eV": 0.06, "range_eV": [-0.12, 0.24]}], "median minutes for one hole on 32 CPUs, with each functional starting from the last one's orbitals": {"PBEsol": 5.9, "r²SCAN": 4.1, "HSE06": 40.7}, "run_times": ["single points of the ground state in VASP, in PBEsol, then r²SCAN, then HSE06 (270 atoms): 5,388 s on 32 vCPUs (AMD EPYC).", "single points with a core hole in VASP, in PBEsol, then r²SCAN, then HSE06, 6 runs (270 atoms): 2,344 to 5,090 s each on 32 vCPUs (AMD EPYC, Intel Xeon)."]}